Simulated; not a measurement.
{"formula": "ZnIn3AsTe4", "space_group": "P1", "property": "surface energy and band edges", "of": {"face": "(0 1 0)", "terminations": ["half a plane of Te, with Zn at 0.76 Å beneath it as cut", "half a plane of Te, with Te at 1.19 Å and In at 2.07 Å beneath it as cut"]}, "method": {"name": "r²SCAN+rVV10 on a slab", "program": "dft"}, "notes": ["The cut leaves half of one plane on each side, and a face that ends in a whole plane can have very different values.", "The cut breaks 3.5 Zn–Te (2.65 to 2.67 Å) and 2.4 In–Te (2.80 to 2.81 Å) bonds per nm², for the two new faces together.", "The slab's two sides differ, so its energy and stress are their means, and any pair of numbers is in the order of the terminations.", "The slab is bare and stoichiometric. A learned potential (PET-OMat) chose its cut.", "The values leave out spin–orbit coupling.", "The remaining notes are on the crystal's structure and ground state.", "Without spin–orbit coupling, a narrow gap in r²SCAN+rVV10 of a compound of Sb, Te, Hg or Tl can be too wide as well as too narrow.", "With spin–orbit coupling a gap in r²SCAN+rVV10 is usually too narrow, so it needn't be nearer the real one than the gap without."], "caution": "Some of these results are doubtful; see the notes after them.", "values": {"mean_surface_energy_J_per_m2": null, "ionisation_energy_eV": null, "electron_affinity_eV": null}, "structure": {"cell": {"a": 6.144, "b": 7.514, "c": 7.537, "alpha": 80.52, "beta": 65.92, "gamma": 65.89}, "sites": [["Zn", "1a", 0, 0, 0], ["In", "1a", 0.2187, 0.3897, 0.1859], ["In", "1a", 0.6089, 0.192, 0.6133], ["In", "1a", 0.7928, 0.5871, 0.8097], ["As", "1a", 0.6764, 0.2766, 0.9063], ["Te", "1a", 0.085, 0.062, 0.2972], ["Te", "1a", 0.2682, 0.5254, 0.493], ["Te", "1a", 0.4283, 0.8893, 0.685], ["Te", "1a", 0.8185, 0.7157, 0.127]], "relaxed_in": "r²SCAN+rVV10", "starting_structure": "a guess, made by putting other elements into another crystal's structure, and relaxing or resizing it with learned potentials", "slab": {"atoms": 54, "thickness_A": 20.6, "surface_cell": {"a": 6.14, "b": 13.76, "gamma": 90.0}}}, "ground_state": {"method": "r²SCAN+rVV10", "program": "dft", "energy_above_hull_meV_per_atom": 1, "magnetic_order": "none"}, "notes_on_the_results": {"notes": ["As cut, the slab has an electric field inside, from a polar cut or from charge that passes between its sides, and it wasn't relaxed. Another termination of this face needn't have one. Such a field tilts a slab's levels, and makes its energy depend on its thickness. So its figures are unreliable, and none is given as a value."], "on_the_method": {"known_error": "None applies, since it gives no value."}}, "run_times": {"this_property": ["The learned potential PET-OMat, first guess at the structure, which DFT may not use (9 atoms): 15 s on 4 vCPUs (AMD EPYC).", "The learned potential PET-OMat, screening and relaxations of candidate slabs, 6 runs (at most 128 atoms): from 43 s (1 face) to 4.3 min (18 faces) on 16 vCPUs, summing to 13 min.", "r²SCAN+rVV10 single point, 34 runs: from 17 s (18 atoms, 32 k-points) to 6.3 min (72 atoms, 32 k-points, cell with vacuum) on 16 vCPUs, summing to 55 min.", "r²SCAN+rVV10 single point, 6 runs (9 atoms): from 17 s (42 k-points) to 30 s (72 k-points) on 4 vCPUs (AMD EPYC), summing to 2.1 min.", "r²SCAN+rVV10 relaxation in a fixed cell, 4 runs (3 k-points, cell with vacuum): from 51 s (45 atoms, 6 steps) to 3.5 min (72 atoms, 5 steps) on 16 vCPUs (AMD EPYC), summing to 6.9 min.", "r²SCAN+rVV10 single point with band energies, 3 runs: from 10 s (9 atoms, 80 k-points, bands at 1 k-point) to 4.4 min (72 atoms, 6 k-points, bands at 17 k-points, cell with vacuum) on 16 vCPUs (AMD EPYC), summing to 6.7 min.", "r²SCAN+rVV10 single point with band energies (9 atoms, 36 k-points, bands at 1 k-point): 21 s on 4 vCPUs (AMD EPYC).", "HSE06 single point with band energies (9 atoms, 80 k-points, bands at 3 k-points): 30 s on 32 vCPUs (AMD EPYC).", "HSE06 single point, 2 runs (45 atoms, 2 k-points, cell with vacuum): 92 s to 3.0 min each on 16 vCPUs (AMD EPYC).", "Together these used 23 vCPU-hours.", "These runs were for 11 cuts of its faces together."]}}